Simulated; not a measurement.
{"series": "Wet etching by NH₂O⁻, with 3 further water molecules: Si–OSiH₃, with OH or CH₃ on the centre", "what_changes": "the number of CH₃ groups on the centre", "about": "These values are gathered from the members' own records, and the series may have further members that aren't given here. A pair of members is compared in the methods that have both. The methods disagree on it if two put it in opposite orders, each by more than any stated margin, and it's otherwise too close to tell if one is within that margin. Signs are counted likewise. A percentage is null where the mean size is within the margin. Agreement between methods doesn't show that they're right.", "quantities": [{"quantity": "the free-energy barrier at 25 °C, in kJ/mol, as the largest rise from the separate reactants, their complex or an intermediate", "methods_and_checks": ["Each cluster is a free molecule, whose name gives the bond that breaks after a dash, or as atoms 1 and 2 of its SMILES, and one step's rate isn't a film's etch rate. The functionals' values are def2-TZVPD single points by PySCF 2.15.1, in SMD water unless another continuum is named, on B3LYP-D4's structures, which a learned potential proposed, and with B3LYP-D4's vibrations. Any CCSD(T) is Psi4 1.11's DLPNO, with MP2's correction to the basis limit and ωB97M-V's solvation. The separate reactants are the cluster alone, and the etchant with its waters, each at 1 mol/L but for water, which is pure. Every method's barrier is along the path whose top is the lowest found by ωB97M-V, though it may start from a minimum beside that path, and every method's highest free energy is on that same path, which needn't be the lowest by the other methods. These calculations missed their check against measurements. ωB97M-V's barriers are 13 kJ/mol (17%) off on average for molecules in water, and order 49 of 53 clearly different pairs rightly, but its differences are about as far off as the measured ones are large. Against films' etch rates it's 27 kJ/mol (30%) off for Si, Ge and their compounds, and 44 (54%) too low for metals' oxides. It orders only 24 of 35 clear pairs of films rightly, and wrongly makes nitride faster than silica in dilute HF, and Ge slower than Si in H₂O₂."], "members": [{"member": "Si(OH)₃–OSiH₃", "note": "Associative.", "ωB97M-V": 56.0, "PBE0-D3(BJ)": 66.4, "r²SCAN-D4": 60.3, "LC-ωPBE-D3(BJ)": 62.8, "CCSD(T)": 59.8, "ωB97M-V in C-PCM": 58.9}, {"member": "Si(CH₃)(OH)₂–OSiH₃", "note": "Associative.", "ωB97M-V": 56.0, "PBE0-D3(BJ)": 65.4, "r²SCAN-D4": 60.9, "LC-ωPBE-D3(BJ)": 63.4, "ωB97M-V in C-PCM": 58.0}, {"member": "Si(CH₃)₃–OSiH₃", "note": "Associative.", "ωB97M-V": 61.9, "PBE0-D3(BJ)": 71.3, "r²SCAN-D4": 66.3, "LC-ωPBE-D3(BJ)": 72.5, "ωB97M-V in C-PCM": 63.7}], "agreement": {"margin": 4.0, "all methods": {"on_each_member's_sign": {"agree": 3, "disagree": 0}, "on_each_pair's_order": {"agree": 2, "disagree": 0, "too_close_to_tell": 1}}, "PBE0-D3(BJ) against ωB97M-V": {"on_each_member's_sign": {"agree": 3, "disagree": 0}, "on_each_pair's_order": {"agree": 2, "disagree": 0, "too_close_to_tell": 1}, "mean_difference": 9.73, "mean_absolute_difference_as_percent_of_the_mean_size": 16.8, "mean_absolute_difference_in_changes_between_members_as_percent_of_their_mean_size": null}, "r²SCAN-D4 against ωB97M-V": {"on_each_member's_sign": {"agree": 3, "disagree": 0}, "on_each_pair's_order": {"agree": 2, "disagree": 0, "too_close_to_tell": 1}, "mean_difference": 4.53, "mean_absolute_difference_as_percent_of_the_mean_size": 7.8, "mean_absolute_difference_in_changes_between_members_as_percent_of_their_mean_size": null}, "LC-ωPBE-D3(BJ) against ωB97M-V": {"on_each_member's_sign": {"agree": 3, "disagree": 0}, "on_each_pair's_order": {"agree": 2, "disagree": 0, "too_close_to_tell": 1}, "mean_difference": 8.27, "mean_absolute_difference_as_percent_of_the_mean_size": 14.3, "mean_absolute_difference_in_changes_between_members_as_percent_of_their_mean_size": null}, "ωB97M-V in C-PCM against ωB97M-V": {"on_each_member's_sign": {"agree": 3, "disagree": 0}, "on_each_pair's_order": {"agree": 2, "disagree": 0, "too_close_to_tell": 1}, "mean_difference": 2.23, "mean_absolute_difference_as_percent_of_the_mean_size": 3.9, "mean_absolute_difference_in_changes_between_members_as_percent_of_their_mean_size": null}}}, {"quantity": "the path's highest free energy above the separate reactants at 25 °C, in kJ/mol", "methods_and_checks": ["Each cluster is a free molecule, whose name gives the bond that breaks after a dash, or as atoms 1 and 2 of its SMILES, and one step's rate isn't a film's etch rate. The functionals' values are def2-TZVPD single points by PySCF 2.15.1, in SMD water unless another continuum is named, on B3LYP-D4's structures, which a learned potential proposed, and with B3LYP-D4's vibrations. Any CCSD(T) is Psi4 1.11's DLPNO, with MP2's correction to the basis limit and ωB97M-V's solvation. The separate reactants are the cluster alone, and the etchant with its waters, each at 1 mol/L but for water, which is pure. Every method's barrier is along the path whose top is the lowest found by ωB97M-V, though it may start from a minimum beside that path, and every method's highest free energy is on that same path, which needn't be the lowest by the other methods. These calculations missed their check against measurements. ωB97M-V's barriers are 13 kJ/mol (17%) off on average for molecules in water, and order 49 of 53 clearly different pairs rightly, but its differences are about as far off as the measured ones are large. Against films' etch rates it's 27 kJ/mol (30%) off for Si, Ge and their compounds, and 44 (54%) too low for metals' oxides. It orders only 24 of 35 clear pairs of films rightly, and wrongly makes nitride faster than silica in dilute HF, and Ge slower than Si in H₂O₂."], "members": [{"member": "Si(OH)₃–OSiH₃", "ωB97M-V": 32.6, "PBE0-D3(BJ)": 38.3, "r²SCAN-D4": 31.8, "LC-ωPBE-D3(BJ)": 41.0, "CCSD(T)": 38.5, "ωB97M-V in C-PCM": 28.8}, {"member": "Si(CH₃)(OH)₂–OSiH₃", "ωB97M-V": 39.0, "PBE0-D3(BJ)": 44.2, "r²SCAN-D4": 39.0, "LC-ωPBE-D3(BJ)": 48.2, "ωB97M-V in C-PCM": 37.3}, {"member": "Si(CH₃)₃–OSiH₃", "ωB97M-V": 61.9, "PBE0-D3(BJ)": 71.3, "r²SCAN-D4": 66.3, "LC-ωPBE-D3(BJ)": 72.5, "ωB97M-V in C-PCM": 63.7}], "agreement": {"margin": 4.0, "all methods": {"on_each_member's_sign": {"agree": 3, "disagree": 0}, "on_each_pair's_order": {"agree": 3, "disagree": 0}}, "PBE0-D3(BJ) against ωB97M-V": {"on_each_member's_sign": {"agree": 3, "disagree": 0}, "on_each_pair's_order": {"agree": 3, "disagree": 0}, "mean_difference": 6.77, "mean_absolute_difference_as_percent_of_the_mean_size": 15.2, "mean_absolute_difference_in_changes_between_members_as_percent_of_their_mean_size": 14.3}, "r²SCAN-D4 against ωB97M-V": {"on_each_member's_sign": {"agree": 3, "disagree": 0}, "on_each_pair's_order": {"agree": 3, "disagree": 0}, "mean_difference": 1.2, "mean_absolute_difference_as_percent_of_the_mean_size": 3.9, "mean_absolute_difference_in_changes_between_members_as_percent_of_their_mean_size": 17.7}, "LC-ωPBE-D3(BJ) against ωB97M-V": {"on_each_member's_sign": {"agree": 3, "disagree": 0}, "on_each_pair's_order": {"agree": 3, "disagree": 0}, "mean_difference": 9.4, "mean_absolute_difference_as_percent_of_the_mean_size": 21.1, "mean_absolute_difference_in_changes_between_members_as_percent_of_their_mean_size": 7.5}, "ωB97M-V in C-PCM against ωB97M-V": {"on_each_member's_sign": {"agree": 3, "disagree": 0}, "on_each_pair's_order": {"agree": 3, "disagree": 0}, "mean_difference": -1.23, "mean_absolute_difference_as_percent_of_the_mean_size": 5.5, "mean_absolute_difference_in_changes_between_members_as_percent_of_their_mean_size": 19.1}}}]}